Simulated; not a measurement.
{"material": "P6₃/mmc BaAgP(10-10) on I-42m Cu₂CdSnTe₄(001)", "family": "junctions of semiconductors and insulators", "design": {"substrate": "Cu2CdSnTe4", "film": "BaAgP", "fit": 1}, "method": "One abrupt interface between two stoichiometric slabs in vacuum, at 0 K, with the film strained to the substrate. Indices are on the axes of each space group's standard setting. Each crystal was relaxed beforehand in r²SCAN+rVV10 in VASP. The learned potential PET-MAD ranked its faces and endings, and with D3 chose the arrangement, and but for magnetic metals and some other magnets set the film's thinning and inner displacements and each slab's far face, which DFT holds as they are. r²SCAN+rVV10 in our DFT code (PAW, 480 eV, dipole correction) relaxed up to 6 Å on each side of the interface, and the same atoms of each slab alone, for up to three pairs of endings. The values are those of the pair with the highest work of separation less the cost of its two cuts, which is the potential's less what the bare slabs gain in DFT. Band edges are those of the unstrained bulk crystals in HSE06, plus any spin–orbit shift from r²SCAN in VASP, lined up by the atoms' potentials in each slab's middle, and followed to the interface along any field there.", "check_against_measurements": {"summary": "The valence offsets were compared with published measurements on 103 pairs, whatever face was measured, and the conduction offsets on 40, many of them derived from measured gaps. They were 0.91 and 0.93 eV off (root mean square). Half of the valence offsets were within 0.38 eV, but 19 missed by over 1 eV, and the worst by 3.9 eV. Sorted afterwards, those with a face that is said to be made neutral by a partly filled plane, or with a warning of a field, did no better than predicting no change, and those with a gap of over 6 eV were about 1.2 eV off. The work and the dipole are unchecked. About a fifth of the library was added after this comparison: most of its magnets, ordered alloys and semimetals, every crystal of over 24 atoms, and those with Pr, Nd or a noble gas.", "properties": {"valence offset": {"bar": "missed, with a mean error in a change of 0.92 eV, against a bar of 0.35 and 1.76 for predicting no change", "least_change_taken_as_resolved": "0.95 eV"}, "conduction offset": {"bar": "missed, with a mean error in a change of 0.70 eV, against a bar of 0.35 and 1.42 for predicting no change", "least_change_taken_as_resolved": "0.95 eV"}}}, "warnings": ["Spin–orbit coupling may close or invert Cu₂CdSnTe₄'s gap, which these edges don't allow for, so they may be out by a few tenths of an eV.", "Nothing tests how far the two crystals would react in time, or whether this interface could be grown. Other faces, endings or oxygen contents can give very different values."], "caution": "Some of these results are doubtful; see the notes after them.", "substrate": {"formula": "Cu2CdSnTe4", "space_group": "I-42m", "lattice_lengths_A": [6.214, 6.214, 12.35], "face": "(001)", "cells_in_the_ending": 1, "outer_planes_before_relaxing": "Cu, Te₂ at 1.3 Å (the cut goes through a plane of Cu₂, and leaves it partly filled, with Cu)", "on_the_relaxed_bare_face": "each element's outermost atom lies at a depth of 0.0 Å for Te, 0.0 Å for Cu, 1.7 Å for Cd and 1.8 Å for Sn", "hse06_gap_eV": 0.51, "r2scan_rvv10_gap_without_spin_orbit_coupling_eV": 0.17, "spin_orbit_coupling_included": true, "bare_ionisation_energy_eV": 4.88, "bare_electron_affinity_eV": 4.37}, "film": {"formula": "BaAgP", "space_group": "P6_3/mmc", "lattice_lengths_A": [4.484, 4.484, 8.865], "face": "(10-10)", "cells_in_the_ending": 1, "outer_planes_before_relaxing": "Ag, P at 1.3 Å, Ba₂ at 2.6 Å", "on_the_relaxed_bare_face": "each element's outermost atom lies at a depth of 0.0 Å for Ag, 1.0 Å for P and 2.3 Å for Ba", "note": "The lattice lengths are the unstrained crystal's, and the bare levels the strained film's.", "hse06_gap_eV": 0.73, "r2scan_rvv10_gap_without_spin_orbit_coupling_eV": 0.39, "spin_orbit_coupling_included": true, "bare_ionisation_energy_eV": 3.57, "bare_electron_affinity_eV": 2.84}, "fit": "2 cells of BaAgP(10-10) on 2 of Cu₂CdSnTe₄(001), with [0001] along [110], in 77.2 Å² and 136 atoms; the film is strained by −0.9% and −2.0% in the plane and +1.0% along its normal", "values": {"valence_offset_eV": 0.35, "conduction_offset_eV": 0.57, "work_of_separation_J_per_m2": 0.83, "shortest_distance_across_A": 2.31, "interface_dipole_eV": -0.96, "alignment": "staggered (type II), with the lower conduction edge in Cu₂CdSnTe₄ and the higher valence edge in BaAgP"}, "standard_errors": {"valence_offset_eV": 0.2, "conduction_offset_eV": 0.2, "interface_dipole_eV": 0.2}, "definitions": {"valence_offset_eV": "The film's valence edge less the substrate's.", "conduction_offset_eV": "The film's conduction edge less the substrate's.", "work_of_separation_J_per_m2": "The energy to part the interface into two relaxed slabs, with the film still strained.", "shortest_distance_across_A": "The shortest distance between an atom of the substrate and one of the film.", "interface_dipole_eV": "How far joining raises the film's levels against the substrate's, from where a common vacuum level puts them.", "standard_errors": "Rough allowances for tied endings, a field in a slab, charge in r²SCAN's bands or a semimetal's gap on the k-mesh. They aren't statistical, and leave out the method's own error."}, "search": ["the learned potential PET-MAD, with D3's dispersion, relaxed 32 placings, and has a work of separation of 0.86 J/m² for this one", "Cu₂CdSnTe₄ ends, before relaxing and in one cell of its face, in Cu, Te₂ at 1.3 Å (the cut goes through a plane of Cu₂, and leaves it partly filled, with Cu)", "BaAgP ends, before relaxing and in one cell of its face, in Ag, P at 1.3 Å, Ba₂ at 2.6 Å"], "other_endings": [], "bonding": "shortest distance across 2.31 Å (P–Cu, the film's atom first); contacts within 1.17 times their covalent radii and 0.7 Å of both atoms' shortest: P–Cu 2.6 per nm² at 2.31 Å, Ag–Cu 5.2 per nm² at 2.67–2.89 Å, Ag–Te 5.2 per nm² at 2.84–2.86 Å, Ag–Sn 1.3 per nm² at 2.97 Å, Ag–Cd 1.3 per nm² at 3.34 Å", "structure": {"cell_A": [[6.214, 6.214, 0.0], [-6.214, 6.214, 0.0], [0.0, 0.0, 61.44]], "symbols": "Cu Te Te Cd Sn Te Te Cu Cu Te Te Cd Sn Te Te Cu Cu Te Te Cd Sn Te Te Cu Cu Te Te Cd Sn Te Te Cu Cu Te Te Cd Sn Te Te Cu Cu Te Te Cd Sn Te Te Cu Cu Te Te Cd Sn Te Te Cu Cu Te Te Cd Sn Te Te Cu Ag P Ba Ba Ag P Ag P Ba Ba Ag P Ag P Ba Ba Ag P Ag P Ba Ba Ag P Ag P Ba Ba Ag P Ag P Ba Ba P Ag Ag P Ba Ba Ag P Ag P Ba Ba Ag P Ag P Ba Ba Ag P Ag P Ba Ba Ag P Ag P Ba Ba Ag P Ag P Ba Ba P Ag", "substrate_atoms": 64, "positions_from_the_learned_potential_A": [[-3.1, 6.24, 6.79], [-1.33, 7.89, 6.79], [1.37, 4.56, 6.79], [-3.11, 9.31, 8.49], [-0.0, 12.42, 8.57], [-4.66, 7.75, 10.3], [4.66, 4.67, 10.3], [0.0, 3.11, 11.63], [-3.11, 6.21, 11.63], [1.57, 4.65, 12.96], [-1.57, 7.78, 12.96], [0.0, 0.0, 14.72], [3.11, 3.11, 14.72], [4.65, 4.65, 16.47], [1.57, 1.57, 16.47], [-3.11, 6.21, 17.8], [0.0, 3.11, 17.8], [-1.54, 7.75, 19.14], [1.54, 4.67, 19.14], [3.11, 3.11, 20.89], [0.0, 0.0, 20.89], [1.54, 1.54, 22.65], [4.67, 4.67, 22.65], [0.0, 3.11, 23.98], [-3.11, 6.21, 23.98], [1.6, 4.62, 25.23], [-1.59, 7.8, 25.23], [-0.0, 12.42, 27.18], [-3.11, 9.31, 27.0], [4.4, 4.68, 28.88], [-4.42, 7.75, 28.89], [-0.38, 2.58, 29.92], [3.11, 6.24, 6.79], [-1.33, 1.68, 6.79], [1.37, 10.78, 6.79], [3.1, 9.31, 8.49], [-0.0, 6.21, 8.57], [1.55, 7.75, 10.3], [-1.56, 4.67, 10.3], [0.0, 9.32, 11.63], [3.11, 6.21, 11.63], [-4.65, 4.65, 12.96], [-1.57, 1.57, 12.96], [0.0, 6.21, 14.72], [-3.11, 3.11, 14.72], [-1.57, 4.65, 16.47], [1.57, 7.78, 16.47], [3.11, 6.21, 17.8], [-0.0, 9.32, 17.8], [4.67, 7.75, 19.14], [1.54, 10.89, 19.14], [-3.11, 3.11, 20.89], [0.0, 6.21, 20.89], [1.54, 7.75, 22.65], [-1.54, 4.67, 22.65], [0.0, 9.32, 23.98], [3.11, 6.21, 23.98], [1.56, 10.86, 25.39], [-1.56, 1.56, 25.39], [-0.0, 6.2, 26.84], [3.1, 9.31, 27.24], [-1.28, 4.77, 28.88], [1.25, 7.64, 28.9], [0.35, 9.82, 29.92], [1.54, 4.65, 54.65], [-0.02, 6.19, 53.63], [-0.04, 3.06, 52.33], [3.13, 6.22, 52.34], [-3.11, 9.3, 51.05], [-0.01, 12.41, 51.08], [4.65, 7.75, 49.72], [1.55, 4.65, 49.77], [-1.56, 4.64, 48.44], [1.55, 7.75, 48.44], [1.55, 4.64, 47.13], [4.65, 7.75, 47.13], [3.1, 9.3, 45.82], [-0.01, 6.2, 45.82], [-0.01, 3.09, 44.51], [3.1, 6.2, 44.52], [-3.11, 9.3, 43.21], [-0.01, 12.41, 43.21], [4.65, 7.75, 41.9], [1.55, 4.64, 41.9], [-1.56, 4.64, 40.59], [1.55, 7.75, 40.59], [1.55, 4.64, 39.29], [4.65, 7.75, 39.29], [3.1, 9.3, 37.98], [-0.01, 6.2, 37.97], [-0.01, 3.09, 36.67], [3.1, 6.2, 36.67], [-3.11, 9.3, 35.38], [-0.01, 12.41, 35.38], [-1.53, 1.58, 34.14], [1.54, 4.64, 34.06], [-1.52, 4.74, 32.61], [1.49, 7.66, 32.61], [-1.52, 1.59, 31.66], [3.1, 9.31, 30.29], [-1.57, 7.75, 54.65], [-3.12, 9.3, 53.63], [-3.15, 6.16, 52.33], [0.02, 9.33, 52.34], [-0.01, 6.2, 51.05], [3.1, 9.3, 51.08], [1.54, 10.86, 49.72], [-1.56, 7.75, 49.77], [-4.67, 7.75, 48.44], [-1.56, 10.86, 48.44], [-1.56, 7.75, 47.13], [1.55, 10.86, 47.13], [-0.01, 12.41, 45.82], [-3.11, 9.3, 45.82], [-3.11, 6.2, 44.51], [-0.01, 9.3, 44.52], [-0.01, 6.2, 43.21], [3.1, 9.3, 43.21], [1.55, 10.86, 41.9], [-1.56, 7.75, 41.9], [-4.67, 7.75, 40.59], [-1.56, 10.86, 40.59], [-1.56, 7.75, 39.29], [1.55, 10.86, 39.29], [-0.01, 12.41, 37.98], [-3.11, 9.3, 37.97], [-3.11, 6.2, 36.67], [-0.01, 9.3, 36.67], [-0.01, 6.19, 35.36], [3.1, 9.3, 35.39], [1.51, 10.82, 34.15], [-1.55, 7.75, 34.06], [-4.57, 7.81, 32.7], [4.55, 4.59, 32.7], [1.51, 10.8, 31.66], [-0.0, 12.41, 30.44]], "relaxed_positions_A": [[-3.1, 6.24, 6.79], [-1.33, 7.89, 6.79], [1.37, 4.56, 6.79], [-3.11, 9.31, 8.49], [-0.0, 12.42, 8.57], [-4.66, 7.75, 10.3], [4.66, 4.67, 10.3], [0.0, 3.11, 11.63], [-3.11, 6.21, 11.63], [1.57, 4.65, 12.96], [-1.57, 7.78, 12.96], [0.0, 0.0, 14.72], [3.11, 3.11, 14.72], [4.65, 4.65, 16.47], [1.57, 1.57, 16.47], [-3.11, 6.21, 17.8], [0.0, 3.11, 17.8], [-1.54, 7.75, 19.14], [1.54, 4.67, 19.14], [3.11, 3.11, 20.89], [0.0, 0.0, 20.89], [1.54, 1.54, 22.65], [4.67, 4.67, 22.65], [0.0, 3.11, 23.98], [-3.11, 6.21, 23.98], [1.6, 4.62, 25.24], [-1.59, 7.81, 25.24], [-0.0, 12.42, 27.16], [-3.11, 9.31, 27.03], [4.36, 4.76, 28.86], [-4.37, 7.66, 28.86], [-0.3, 2.58, 29.86], [3.11, 6.24, 6.79], [-1.33, 1.68, 6.79], [1.37, 10.78, 6.79], [3.1, 9.31, 8.49], [-0.0, 6.21, 8.57], [1.55, 7.75, 10.3], [-1.56, 4.67, 10.3], [0.0, 9.32, 11.63], [3.11, 6.21, 11.63], [-4.65, 4.65, 12.96], [-1.57, 1.57, 12.96], [0.0, 6.21, 14.72], [-3.11, 3.11, 14.72], [-1.57, 4.65, 16.47], [1.57, 7.78, 16.47], [3.11, 6.21, 17.8], [0.0, 9.32, 17.8], [4.67, 7.75, 19.14], [1.54, 10.89, 19.14], [-3.11, 3.11, 20.89], [0.0, 6.21, 20.89], [1.54, 7.75, 22.65], [-1.54, 4.67, 22.65], [0.0, 9.32, 23.98], [3.11, 6.21, 23.98], [1.57, 10.85, 25.39], [-1.58, 1.58, 25.39], [-0.0, 6.2, 26.84], [3.1, 9.31, 27.28], [-1.23, 4.78, 28.94], [1.21, 7.63, 28.94], [0.28, 9.84, 29.86], [1.54, 4.65, 54.64], [-0.01, 6.2, 53.62], [-0.04, 3.06, 52.32], [3.13, 6.23, 52.32], [-3.11, 9.31, 51.04], [-0.01, 12.42, 51.07], [4.65, 7.75, 49.71], [1.55, 4.65, 49.75], [-1.56, 4.65, 48.42], [1.55, 7.75, 48.42], [1.55, 4.65, 47.12], [4.65, 7.75, 47.12], [3.1, 9.31, 45.81], [-0.01, 6.2, 45.8], [-0.01, 3.09, 44.5], [3.1, 6.2, 44.5], [-3.11, 9.31, 43.19], [-0.01, 12.41, 43.2], [4.65, 7.75, 41.89], [1.55, 4.65, 41.88], [-1.56, 4.65, 40.58], [1.55, 7.75, 40.58], [1.55, 4.65, 39.27], [4.65, 7.75, 39.28], [3.1, 9.31, 37.97], [-0.01, 6.2, 37.96], [-0.01, 3.09, 36.66], [3.1, 6.2, 36.66], [-3.11, 9.31, 35.39], [-0.01, 12.41, 35.33], [-1.53, 1.59, 34.1], [1.54, 4.64, 34.05], [-1.51, 4.75, 32.63], [1.5, 7.65, 32.63], [-1.5, 1.63, 31.59], [3.1, 9.31, 30.24], [-1.57, 7.76, 54.64], [-3.12, 9.3, 53.62], [-3.15, 6.17, 52.32], [0.03, 9.34, 52.32], [-0.01, 6.2, 51.04], [3.1, 9.31, 51.07], [1.54, 10.86, 49.71], [-1.56, 7.76, 49.75], [-4.67, 7.75, 48.42], [-1.56, 10.86, 48.42], [-1.56, 7.75, 47.12], [1.55, 10.86, 47.12], [-0.01, 12.41, 45.81], [-3.11, 9.31, 45.8], [-3.11, 6.2, 44.5], [-0.01, 9.31, 44.5], [-0.01, 6.2, 43.19], [3.1, 9.31, 43.2], [1.55, 10.86, 41.89], [-1.56, 7.75, 41.88], [-4.67, 7.75, 40.58], [-1.56, 10.86, 40.58], [-1.56, 7.75, 39.27], [1.55, 10.86, 39.28], [-0.01, 12.41, 37.97], [-3.11, 9.31, 37.96], [-3.11, 6.2, 36.66], [-0.01, 9.31, 36.66], [-0.01, 6.2, 35.36], [3.1, 9.31, 35.34], [1.52, 10.81, 34.1], [-1.55, 7.76, 34.05], [-4.56, 7.83, 32.73], [4.54, 4.57, 32.73], [1.49, 10.77, 31.59], [-0.0, 12.42, 30.5]], "largest_force_eV_per_A": 0.039}, "notes_on_the_results": {"known_limit": "Our DFT code often warns that a k-mesh, which is shifted off Γ, lacks the crystal's symmetry. For 107 bulk crystals with that warning, the HSE06 gaps were within 0.1 eV of VASP's. Its effect on the slabs is untested. ", "warnings": ["Cu₂CdSnTe₄'s bare levels, and so the dipole, are those of its partly filled plane, and may be far from a real surface's. So may the line-up, where the crystals hardly bond.", "In r²SCAN's narrower gaps the two crystals' bands overlap, so charge that passes between them may make the offsets too small.", "Alone, the slab of Cu₂CdSnTe₄ has rearranged, moving an atom of Cu by 1.3 Å. Its bare levels are that slab's, and the work is measured against it."]}, "run_times": ["structure search with the learned potential PET-MAD and D3 (136 atoms): 212 s on 16 vCPUs (AMD EPYC).", "r²SCAN+rVV10 potentials and edges of a bulk crystal in our DFT code, 2 runs (6 to 8 atoms): 8 s each on 16 vCPUs (AMD EPYC).", "HSE06 band edges of a bulk crystal in our DFT code, 2 runs (6 to 8 atoms): 8 to 22 s each on 16 vCPUs (AMD EPYC, Intel Xeon).", "r²SCAN+rVV10 relaxation of a slab in our DFT code, 3 runs (64 to 136 atoms): 82 to 665 s each on 16 vCPUs (AMD EPYC).", "r²SCAN+rVV10 single point of a slab in our DFT code (136 atoms): 699 s on 60 vCPUs (Intel Xeon).", "r²SCAN+rVV10 single point of a slab in our DFT code, 2 runs (64 to 72 atoms): 88 to 134 s each on 16 vCPUs (AMD EPYC)."]}